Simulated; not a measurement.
{"material": "I4/mmm In(101) on P-3m1 Bi₄GeTe₇(0001)", "family": "metals on semiconductors and insulators", "design": {"substrate": "Bi4GeTe7", "film": "In", "fit": 1}, "method": "Our DFT code. r²SCAN+rVV10 with PAW at 480 eV and a dipole correction, on two stoichiometric slabs that meet at one interface, in vacuum. A metal's slab is about 12 Å thick, and another's about 18 to 22 Å, or less in the densest crystals. The learned potential PET-MAD, with D3, thins the strained film, relaxes each slab's far face, and searches the placings of a few stored endings. It moves a magnetic metal, and some other magnets, only as a whole, and those thin as a usual metal does. For up to three pairs of endings, DFT then relaxes up to 6 Å on each side of the interface, with the rest of the film rigid, and the same atoms of each slab alone. The values are those of the pair with the highest work of separation less the cost of its two cuts, which is the potential's less what the bare slabs gain in DFT. Band edges are the unstrained bulk crystals' in HSE06, plus spin–orbit shifts from r²SCAN in VASP where an element is as heavy as Cu (in a magnet, only with Se, Br, Te or I). They are lined up by the atoms' potentials in each slab's middle, and followed to the interface along any field there. Where a metal's carriers enter r²SCAN's own bands, they are read just behind the relaxed atoms. The crystals were relaxed once beforehand in VASP's r²SCAN+rVV10, and PET-MAD ranked their faces.", "check_against_measurements": {"summary": "The barriers were compared with published measurements on 249 pairs, whatever face was measured and with a pair's two barriers related by its measured gap, and were 0.45 eV off for electrons and 0.53 for holes (root mean square), with the largest misses on wide gaps. Their differences between two substrates under one metal beat predicting none, though for electrons only narrowly without the gaps of over 5 eV, but those between two metals on one substrate didn't: they were 0.44 eV off against 0.38, though 70% of those measured at 0.2 eV or more had the right sign. The works were compared with those of 62 pairs, mostly from liquid drops on ceramics or glass and then raised by 28% (the median by which the solid metals' calculated surface energies exceed their liquids' measured surface tensions), and were 0.76 J/m² too high on average, most of all on nitrides, SiC and diamond, and their differences were worse than predicting none (1.04 against 0.54 J/m²). The dipole is unchecked. Where two metals' barriers were calculated to differ by 0.65 eV or more, the measured difference was typically a third of that, so a ranking of metals is the calculation's, and may not hold in real contacts. The 25 electron barriers that were calculated at 0.6 eV or less, with 1.5 eV or more for holes, were 0.5 eV too low on average. About a fifth of the library was added after this comparison: most of its magnets, ordered alloys and semimetals, every crystal of over 24 atoms, and those with Pr, Nd or a noble gas. Eleven electron barriers with those metals, seven of them Cr's, were then 0.77 eV off, or 0.43 without Cr on BN, which was 2.2 eV too low. Three more were stopped unfinished.", "properties": {"electron barrier": {"bar": "missed, with an error in a change of substrate of 0.63 eV, against a bar of 0.40 and 1.31 for predicting no change", "least_change_taken_as_resolved": "0.65 eV"}, "hole barrier": {"bar": "missed, with an error in a change of substrate of 0.80 eV, against a bar of 0.40 and 1.71 for predicting no change", "least_change_taken_as_resolved": "0.8 eV"}}, "failed": {"a barrier's change between two metals on one substrate": "an error of 0.44 eV, against a bar of 0.40 and 0.38 for predicting no change", "work of separation": "an error in a change of 1.04 J/m², against a bar of 0.45 and 0.54 for predicting no change"}}, "known_limit": "Against measurements of liquid metals on crystals with a gap, this method's works of separation did worse than predicting no change. They are those of ideal, clean faces, and can be many times the measured ones, above all on diamond, SiC and nitrides.", "no_result": "The band edges of bulk Bi₄GeTe₇ couldn't be calculated, so no DFT was run on the interface. The electrons did not reach self-consistency.", "run_times": ["structure search with the learned potential PET-MAD and D3 (83 atoms): 104 s on 16 vCPUs (AMD EPYC).", "r²SCAN+rVV10 potentials and edges of a bulk crystal in our DFT code (12 atoms): 7 s on 16 vCPUs (AMD EPYC).", "HSE06 band edges of a bulk crystal in our DFT code (12 atoms): 29 s on 16 vCPUs (AMD EPYC).", "a step, with no result: 416 s on 16 vCPUs (AMD EPYC)."]}